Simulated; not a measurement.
{"series": "Ordered monolayers: R–SO₃H → RSO₃* + ½ H₂; bare Ta(110); 4.35 molecules per nm²", "what_changes": "the tail", "about": "These values are gathered from the members' own records, and the series may have further members that aren't given here. A pair of members is compared in the methods that have both. The methods disagree on it if two put it in opposite orders, each by more than any stated margin, and it's otherwise too close to tell if one is within that margin. Signs are counted likewise. A percentage is null where the mean size is within the margin. Agreement between methods doesn't show that they're right.", "quantities": [{"quantity": "the energy of the equation, per molecule, in eV", "methods_and_checks": ["Plane-wave PAW DFT in VASP 6.6.1, at 0 K with no vibrations. rev-vdW-DF2 relaxed the structures, and r²SCAN+rVV10, optB88-vdW and BEEF-vdW are single points on those. These calculations missed our marks against measured monolayers, as their changes of work function are off by 69 to 87%, mostly too negative, and their energies are unchecked. A second, harder search of 55 random layers found a packing over 0.1 eV lower for 3 of them, by up to 0.3 eV (16%). It moved their changes of work function, which depend strongly on the packing, by about 0.14 eV (12%) on average, and by up to 1.6 eV."], "members": [{"member": "R = butyl", "rev-vdW-DF2": -2.73, "r²SCAN+rVV10": -2.98, "optB88-vdW": -2.99, "BEEF-vdW": -2.4}, {"member": "R = phenyl", "note": "This layer is overcrowded: in rev-vdW-DF2 that of 3.72 per nm², at -3.60 eV a molecule, is lower even per area. A ring has leant over, and binds the metal through its own carbons, so its values are unlike an upright layer's, which in BEEF-vdW is often the lower.", "rev-vdW-DF2": -2.96, "r²SCAN+rVV10": -3.41, "optB88-vdW": -3.0, "BEEF-vdW": -2.05}, {"member": "R = octyl", "rev-vdW-DF2": -3.07, "r²SCAN+rVV10": -3.3, "optB88-vdW": -3.45, "BEEF-vdW": -2.73}, {"member": "R = dodecyl", "rev-vdW-DF2": -3.38, "r²SCAN+rVV10": -3.61, "optB88-vdW": -3.9, "BEEF-vdW": -3.02}, {"member": "R = octadecyl", "rev-vdW-DF2": -3.91, "r²SCAN+rVV10": -4.14, "optB88-vdW": -4.63, "BEEF-vdW": -3.45}], "agreement": {"margin": 0.1, "all methods": {"on_each_member's_sign": {"agree": 5, "disagree": 0}, "on_each_pair's_order": {"agree": 8, "disagree": 2}}, "r²SCAN+rVV10 against rev-vdW-DF2": {"on_each_member's_sign": {"agree": 5, "disagree": 0}, "on_each_pair's_order": {"agree": 9, "disagree": 1}, "mean_difference": -0.278, "mean_absolute_difference_as_percent_of_the_mean_size": 8.7, "mean_absolute_difference_in_changes_between_members_as_percent_of_their_mean_size": 16.5}, "optB88-vdW against rev-vdW-DF2": {"on_each_member's_sign": {"agree": 5, "disagree": 0}, "on_each_pair's_order": {"agree": 9, "disagree": 0, "too_close_to_tell": 1}, "mean_difference": -0.384, "mean_absolute_difference_as_percent_of_the_mean_size": 12.0, "mean_absolute_difference_in_changes_between_members_as_percent_of_their_mean_size": 58.3}, "BEEF-vdW against rev-vdW-DF2": {"on_each_member's_sign": {"agree": 5, "disagree": 0}, "on_each_pair's_order": {"agree": 9, "disagree": 1}, "mean_difference": 0.48, "mean_absolute_difference_as_percent_of_the_mean_size": 15.0, "mean_absolute_difference_in_changes_between_members_as_percent_of_their_mean_size": 46.0}}}, {"quantity": "the change of work function, in eV", "methods_and_checks": ["Plane-wave PAW DFT in VASP 6.6.1, at 0 K with no vibrations. rev-vdW-DF2 relaxed the structures, and r²SCAN+rVV10, optB88-vdW and BEEF-vdW are single points on those. These calculations missed our marks against measured monolayers, as their changes of work function are off by 69 to 87%, mostly too negative, and their energies are unchecked. A second, harder search of 55 random layers found a packing over 0.1 eV lower for 3 of them, by up to 0.3 eV (16%). It moved their changes of work function, which depend strongly on the packing, by about 0.14 eV (12%) on average, and by up to 1.6 eV."], "members": [{"member": "R = butyl", "rev-vdW-DF2": -3.45, "r²SCAN+rVV10": -3.72, "optB88-vdW": -3.42, "BEEF-vdW": -3.16}, {"member": "R = phenyl", "note": "This layer is overcrowded: in rev-vdW-DF2 that of 3.72 per nm², at -3.60 eV a molecule, is lower even per area. A ring has leant over, and binds the metal through its own carbons, so its values are unlike an upright layer's, which in BEEF-vdW is often the lower.", "rev-vdW-DF2": -0.3, "r²SCAN+rVV10": -0.41, "optB88-vdW": -0.22, "BEEF-vdW": -0.17}, {"member": "R = octyl", "rev-vdW-DF2": -3.45, "r²SCAN+rVV10": -3.71, "optB88-vdW": -3.41, "BEEF-vdW": -3.22}, {"member": "R = dodecyl", "rev-vdW-DF2": -3.47, "r²SCAN+rVV10": -3.73, "optB88-vdW": -3.42, "BEEF-vdW": -3.23}, {"member": "R = octadecyl", "rev-vdW-DF2": -3.44, "r²SCAN+rVV10": -3.69, "optB88-vdW": -3.36, "BEEF-vdW": -3.25}], "agreement": {"margin": 0.3, "all methods": {"on_each_member's_sign": {"agree": 4, "disagree": 0, "too_close_to_tell": 1}, "on_each_pair's_order": {"agree": 4, "disagree": 0, "too_close_to_tell": 6}}, "r²SCAN+rVV10 against rev-vdW-DF2": {"on_each_member's_sign": {"agree": 4, "disagree": 0, "too_close_to_tell": 1}, "on_each_pair's_order": {"agree": 4, "disagree": 0, "too_close_to_tell": 6}, "mean_difference": -0.23, "mean_absolute_difference_as_percent_of_the_mean_size": 8.2, "mean_absolute_difference_in_changes_between_members_as_percent_of_their_mean_size": 5.2}, "optB88-vdW against rev-vdW-DF2": {"on_each_member's_sign": {"agree": 4, "disagree": 0, "too_close_to_tell": 1}, "on_each_pair's_order": {"agree": 4, "disagree": 0, "too_close_to_tell": 6}, "mean_difference": 0.056, "mean_absolute_difference_as_percent_of_the_mean_size": 2.0, "mean_absolute_difference_in_changes_between_members_as_percent_of_their_mean_size": 2.2}, "BEEF-vdW against rev-vdW-DF2": {"on_each_member's_sign": {"agree": 4, "disagree": 0, "too_close_to_tell": 1}, "on_each_pair's_order": {"agree": 4, "disagree": 0, "too_close_to_tell": 6}, "mean_difference": 0.216, "mean_absolute_difference_as_percent_of_the_mean_size": 7.7, "mean_absolute_difference_in_changes_between_members_as_percent_of_their_mean_size": 5.8}}}]}